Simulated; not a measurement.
{"material": "P6₃/mmc WSe₂(0001) on F-43m CuI(110)", "family": "junctions of semiconductors and insulators", "design": {"substrate": "CuI", "film": "WSe2", "fit": 1}, "method": "One abrupt interface between two stoichiometric slabs in vacuum, at 0 K, with the film strained to the substrate. Indices are on the axes of each space group's standard setting. Each crystal was relaxed beforehand in r²SCAN+rVV10 in VASP. The learned potential PET-MAD ranked its faces and endings, and with D3 chose the arrangement, and but for magnetic metals and some other magnets set the film's thinning and inner displacements and each slab's far face, which DFT holds as they are. r²SCAN+rVV10 in our DFT code (PAW, 480 eV, dipole correction) relaxed up to 6 Å on each side of the interface, and the same atoms of each slab alone, for up to three pairs of endings. The values are those of the pair with the highest work of separation less the cost of its two cuts, which is the potential's less what the bare slabs gain in DFT. Band edges are those of the unstrained bulk crystals in HSE06, plus any spin–orbit shift from r²SCAN in VASP, lined up by the atoms' potentials in each slab's middle, and followed to the interface along any field there.", "check_against_measurements": {"summary": "The valence offsets were compared with published measurements on 103 pairs, whatever face was measured, and the conduction offsets on 40, many of them derived from measured gaps. They were 0.91 and 0.93 eV off (root mean square). Half of the valence offsets were within 0.38 eV, but 19 missed by over 1 eV, and the worst by 3.9 eV. Sorted afterwards, those with a face that is said to be made neutral by a partly filled plane, or with a warning of a field, did no better than predicting no change, and those with a gap of over 6 eV were about 1.2 eV off. The work and the dipole are unchecked. About a fifth of the library was added after this comparison: most of its magnets, ordered alloys and semimetals, every crystal of over 24 atoms, and those with Pr, Nd or a noble gas.", "properties": {"valence offset": {"bar": "missed, with a mean error in a change of 0.92 eV, against a bar of 0.35 and 1.76 for predicting no change", "least_change_taken_as_resolved": "0.95 eV"}, "conduction offset": {"bar": "missed, with a mean error in a change of 0.70 eV, against a bar of 0.35 and 1.42 for predicting no change", "least_change_taken_as_resolved": "0.95 eV"}}}, "known_limit": "Our DFT code often warns that a k-mesh, which is shifted off Γ, lacks the crystal's symmetry. For 107 bulk crystals with that warning, the HSE06 gaps were within 0.1 eV of VASP's. Its effect on the slabs is untested.", "warnings": ["Nothing tests how far the two crystals would react in time, or whether this interface could be grown. Other faces, endings or oxygen contents can give very different values."], "caution": "Some of these results are doubtful; see the notes after them.", "substrate": {"formula": "CuI", "space_group": "F-43m", "lattice_lengths_A": [5.985, 5.985, 5.985], "face": "(110)", "cells_in_the_ending": 1, "outer_planes_before_relaxing": "CuI, CuI at 2.1 Å", "on_the_relaxed_bare_face": "each element's outermost atom lies at a depth of 0.0 Å for I and 1.1 Å for Cu", "hse06_gap_eV": 2.56, "r2scan_rvv10_gap_without_spin_orbit_coupling_eV": 1.67, "spin_orbit_coupling_included": true, "bare_ionisation_energy_eV": 5.47, "bare_electron_affinity_eV": 2.91}, "film": {"formula": "WSe2", "space_group": "P6_3/mmc", "lattice_lengths_A": [3.299, 3.299, 13.083], "face": "(0001)", "cells_in_the_ending": 1, "outer_planes_before_relaxing": "Se, W at 1.7 Å", "on_the_relaxed_bare_face": "each element's outermost atom lies at a depth of 0.0 Å for Se and 1.7 Å for W", "note": "The lattice lengths are the unstrained crystal's, and the bare levels the strained film's.", "hse06_gap_eV": 1.42, "r2scan_rvv10_gap_without_spin_orbit_coupling_eV": 1.12, "spin_orbit_coupling_included": true, "bare_ionisation_energy_eV": 5.12, "bare_electron_affinity_eV": 3.71}, "fit": "8 cells of WSe₂(0001) on 3 of CuI(110), with [1-100] along [001], in 76.0 Å² and 150 atoms; the film is strained by +4.7% and −3.8% in the plane and +0.3% along its normal", "values": {"valence_offset_eV": 0.48, "conduction_offset_eV": -0.66, "work_of_separation_J_per_m2": 0.21, "shortest_distance_across_A": 3.75, "interface_dipole_eV": 0.13, "alignment": "straddling (type I), with the lower conduction edge in WSe₂ and the higher valence edge in WSe₂"}, "standard_errors": {}, "definitions": {"valence_offset_eV": "The film's valence edge less the substrate's.", "conduction_offset_eV": "The film's conduction edge less the substrate's.", "work_of_separation_J_per_m2": "The energy to part the interface into two relaxed slabs, with the film still strained.", "shortest_distance_across_A": "The shortest distance between an atom of the substrate and one of the film.", "interface_dipole_eV": "How far joining raises the film's levels against the substrate's, from where a common vacuum level puts them."}, "search": ["the learned potential PET-MAD, with D3's dispersion, relaxed 32 placings, and has a work of separation of 0.23 J/m² for this one", "CuI ends, before relaxing and in one cell of its face, in CuI, CuI at 2.1 Å", "WSe₂ ends, before relaxing and in one cell of its face, in Se, W at 1.7 Å"], "other_endings": [], "bonding": "shortest distance across 3.75 Å (Se–I, the film's atom first); contacts within 1.17 times their covalent radii and 0.7 Å of both atoms' shortest: none", "structure": {"cell_A": [[0.0, 5.985, 0.0], [-12.696, 0.0, 0.0], [0.0, 0.0, 57.6]], "symbols": "Cu I Cu I Cu I Cu I Cu I Cu I Cu I Cu I Cu I Cu I Cu I Cu I Cu I Cu I Cu I Cu I Cu I Cu I Cu I Cu I Cu I Cu I Cu I Cu I Cu I Cu I Cu I Se W Se Se W Se Se W Se Se W Se Se W Se Se W Se Se W Se Se W Se Se W Se Se W Se Se W Se Se W Se Se W Se Se W Se Se W Se Se W Se Se W Se Se W Se Se W Se Se W Se Se W Se Se W Se Se W Se Se W Se Se W Se Se W Se Se W Se Se W Se Se W Se Se W Se Se W Se Se W Se", "substrate_atoms": 54, "positions_from_the_learned_potential_A": [[-8.48, 0.67, 8.12], [-6.36, 1.43, 6.93], [-6.33, 2.72, 9.11], [-8.45, 4.35, 9.24], [-8.46, 5.94, 11.25], [-6.34, 1.45, 11.37], [-6.35, 2.99, 13.44], [-8.46, 4.49, 13.44], [-8.46, 0.0, 15.56], [-6.35, 1.5, 15.56], [-6.35, 2.99, 17.67], [-8.46, 4.49, 17.67], [-8.47, 5.91, 19.95], [-6.35, 1.4, 19.71], [-6.29, 2.65, 21.96], [-8.45, 4.24, 21.87], [-8.55, 0.63, 22.86], [-6.44, 1.33, 24.11], [-4.25, 0.67, 8.12], [-2.13, 1.43, 6.93], [-2.09, 2.72, 9.11], [-4.22, 4.35, 9.24], [-4.23, 5.94, 11.25], [-2.11, 1.45, 11.37], [-2.12, 2.99, 13.44], [-4.23, 4.49, 13.44], [-4.23, 0.0, 15.56], [-2.12, 1.5, 15.56], [-2.12, 2.99, 17.67], [-4.23, 4.49, 17.67], [-4.25, 5.91, 19.95], [-2.13, 1.41, 19.71], [-1.97, 2.66, 21.96], [-4.19, 4.23, 21.87], [-4.35, 0.59, 22.88], [-2.19, 1.26, 24.07], [-0.02, 0.67, 8.12], [-10.6, 1.43, 6.93], [-10.56, 2.72, 9.11], [-12.68, 4.35, 9.24], [-12.69, 5.94, 11.25], [-10.58, 1.45, 11.37], [-10.58, 2.99, 13.44], [0.0, 4.49, 13.44], [0.0, 0.0, 15.56], [-10.58, 1.5, 15.56], [-10.58, 2.99, 17.67], [0.0, 4.49, 17.67], [-0.01, 5.94, 19.95], [-10.58, 1.4, 19.7], [-10.57, 2.64, 21.96], [-12.65, 4.31, 21.9], [-0.07, 0.83, 22.66], [-10.67, 1.3, 24.1], [-1.95, 0.94, 50.67], [-0.37, 5.9, 49.01], [-1.96, 0.94, 47.36], [-0.38, 5.84, 44.02], [-1.96, 0.88, 42.36], [-0.38, 5.84, 40.7], [-1.96, 0.88, 37.46], [-0.38, 5.85, 35.8], [-1.96, 0.89, 34.14], [-0.37, 5.77, 30.79], [-1.96, 0.81, 29.13], [-0.37, 5.77, 27.47], [-5.13, 0.94, 50.67], [-3.54, 5.9, 49.01], [-5.13, 0.94, 47.36], [-3.55, 5.84, 44.02], [-5.14, 0.88, 42.36], [-3.55, 5.84, 40.7], [-5.14, 0.88, 37.46], [-3.55, 5.85, 35.8], [-5.14, 0.89, 34.14], [-3.55, 5.77, 30.79], [-5.13, 0.8, 29.13], [-3.54, 5.76, 27.47], [-3.54, 3.93, 50.67], [-1.96, 2.91, 49.01], [-3.54, 3.94, 47.36], [-1.96, 2.85, 44.02], [-3.55, 3.87, 42.36], [-1.96, 2.85, 40.7], [-3.55, 3.88, 37.46], [-1.96, 2.85, 35.8], [-3.55, 3.88, 34.14], [-1.96, 2.77, 30.79], [-3.55, 3.8, 29.14], [-1.96, 2.78, 27.48], [-8.3, 0.94, 50.67], [-6.72, 5.9, 49.01], [-8.31, 0.94, 47.36], [-6.72, 5.84, 44.02], [-8.31, 0.88, 42.36], [-6.72, 5.84, 40.7], [-8.31, 0.88, 37.46], [-6.72, 5.85, 35.8], [-8.31, 0.89, 34.14], [-6.72, 5.76, 30.79], [-8.31, 0.8, 29.13], [-6.72, 5.75, 27.48], [-6.72, 3.93, 50.67], [-5.13, 2.91, 49.01], [-6.72, 3.94, 47.36], [-5.14, 2.85, 44.02], [-6.72, 3.87, 42.36], [-5.14, 2.85, 40.7], [-6.72, 3.88, 37.46], [-5.14, 2.85, 35.8], [-6.72, 3.88, 34.14], [-5.13, 2.77, 30.79], [-6.72, 3.79, 29.14], [-5.13, 2.77, 27.48], [-11.48, 0.94, 50.67], [-9.89, 5.9, 49.01], [-11.48, 0.94, 47.36], [-9.9, 5.84, 44.02], [-11.49, 0.88, 42.36], [-9.9, 5.84, 40.7], [-11.49, 0.88, 37.46], [-9.9, 5.85, 35.8], [-11.49, 0.89, 34.14], [-9.89, 5.76, 30.79], [-11.48, 0.81, 29.14], [-9.89, 5.76, 27.48], [-9.89, 3.93, 50.67], [-8.31, 2.91, 49.01], [-9.89, 3.94, 47.36], [-8.31, 2.85, 44.02], [-9.9, 3.87, 42.36], [-8.31, 2.85, 40.7], [-9.9, 3.88, 37.46], [-8.31, 2.85, 35.8], [-9.9, 3.88, 34.14], [-8.31, 2.76, 30.79], [-9.89, 3.79, 29.14], [-8.31, 2.77, 27.47], [-0.37, 3.93, 50.67], [-11.48, 2.91, 49.01], [-0.37, 3.94, 47.36], [-11.49, 2.85, 44.02], [-0.38, 3.87, 42.36], [-11.49, 2.85, 40.7], [-0.38, 3.88, 37.46], [-11.49, 2.85, 35.8], [-0.38, 3.88, 34.14], [-11.48, 2.77, 30.79], [-0.37, 3.81, 29.14], [-11.49, 2.78, 27.48]], "relaxed_positions_A": [[-8.48, 0.67, 8.12], [-6.36, 1.43, 6.93], [-6.33, 2.72, 9.11], [-8.45, 4.35, 9.24], [-8.46, 5.94, 11.25], [-6.34, 1.45, 11.37], [-6.35, 2.99, 13.44], [-8.46, 4.49, 13.44], [-8.46, 0.0, 15.56], [-6.35, 1.5, 15.56], [-6.35, 2.99, 17.67], [-8.46, 4.49, 17.67], [-8.47, 5.9, 19.94], [-6.35, 1.4, 19.72], [-6.27, 2.67, 21.95], [-8.44, 4.24, 21.88], [-8.57, 0.6, 22.88], [-6.46, 1.34, 24.1], [-4.25, 0.67, 8.12], [-2.13, 1.43, 6.93], [-2.09, 2.72, 9.11], [-4.22, 4.35, 9.24], [-4.23, 5.94, 11.25], [-2.11, 1.45, 11.37], [-2.12, 2.99, 13.44], [-4.23, 4.49, 13.44], [-4.23, 0.0, 15.56], [-2.12, 1.5, 15.56], [-2.12, 2.99, 17.67], [-4.23, 4.49, 17.67], [-4.25, 5.9, 19.94], [-2.13, 1.41, 19.71], [-1.95, 2.68, 21.95], [-4.18, 4.24, 21.88], [-4.36, 0.59, 22.9], [-2.2, 1.28, 24.05], [-0.02, 0.67, 8.12], [-10.6, 1.43, 6.93], [-10.56, 2.72, 9.11], [-12.68, 4.35, 9.24], [-12.69, 5.94, 11.25], [-10.58, 1.45, 11.37], [-10.58, 2.99, 13.44], [0.0, 4.49, 13.44], [0.0, 0.0, 15.56], [-10.58, 1.5, 15.56], [-10.58, 2.99, 17.67], [0.0, 4.49, 17.67], [-0.01, 5.94, 19.95], [-10.58, 1.4, 19.7], [-10.58, 2.65, 21.94], [-12.64, 4.32, 21.92], [-0.08, 0.86, 22.63], [-10.68, 1.31, 24.09], [-1.96, 0.9, 50.58], [-0.37, 5.86, 48.92], [-1.96, 0.9, 47.26], [-0.38, 5.8, 43.93], [-1.96, 0.84, 42.27], [-0.38, 5.8, 40.6], [-1.96, 0.84, 37.37], [-0.38, 5.8, 35.71], [-1.96, 0.84, 34.05], [-0.37, 5.78, 30.81], [-1.96, 0.81, 29.14], [-0.37, 5.77, 27.48], [-5.13, 0.9, 50.58], [-3.55, 5.86, 48.92], [-5.13, 0.9, 47.26], [-3.55, 5.8, 43.93], [-5.14, 0.84, 42.27], [-3.55, 5.8, 40.6], [-5.14, 0.84, 37.37], [-3.55, 5.8, 35.71], [-5.14, 0.84, 34.05], [-3.55, 5.78, 30.8], [-5.13, 0.81, 29.14], [-3.55, 5.77, 27.48], [-3.54, 3.89, 50.58], [-1.96, 2.87, 48.92], [-3.55, 3.89, 47.26], [-1.96, 2.81, 43.93], [-3.55, 3.83, 42.27], [-1.96, 2.81, 40.6], [-3.55, 3.84, 37.37], [-1.96, 2.81, 35.71], [-3.55, 3.84, 34.05], [-1.96, 2.78, 30.81], [-3.55, 3.81, 29.15], [-1.96, 2.79, 27.5], [-8.3, 0.9, 50.58], [-6.72, 5.86, 48.92], [-8.31, 0.9, 47.26], [-6.73, 5.8, 43.93], [-8.31, 0.84, 42.27], [-6.73, 5.8, 40.6], [-8.31, 0.84, 37.37], [-6.73, 5.8, 35.71], [-8.31, 0.84, 34.05], [-6.72, 5.77, 30.8], [-8.31, 0.81, 29.14], [-6.72, 5.76, 27.49], [-6.72, 3.89, 50.58], [-5.13, 2.87, 48.92], [-6.72, 3.89, 47.26], [-5.14, 2.81, 43.93], [-6.73, 3.83, 42.27], [-5.14, 2.81, 40.6], [-6.73, 3.84, 37.37], [-5.14, 2.81, 35.71], [-6.73, 3.84, 34.05], [-5.13, 2.77, 30.81], [-6.72, 3.79, 29.15], [-5.13, 2.78, 27.49], [-11.48, 0.9, 50.58], [-9.89, 5.86, 48.92], [-11.48, 0.9, 47.26], [-9.9, 5.8, 43.93], [-11.49, 0.84, 42.27], [-9.9, 5.8, 40.6], [-11.49, 0.84, 37.37], [-9.9, 5.8, 35.71], [-11.49, 0.84, 34.05], [-9.9, 5.77, 30.8], [-11.48, 0.81, 29.14], [-9.89, 5.76, 27.49], [-9.89, 3.89, 50.58], [-8.31, 2.87, 48.92], [-9.89, 3.89, 47.26], [-8.31, 2.81, 43.93], [-9.9, 3.83, 42.27], [-8.31, 2.81, 40.6], [-9.9, 3.84, 37.37], [-8.31, 2.81, 35.71], [-9.9, 3.84, 34.05], [-8.31, 2.77, 30.81], [-9.89, 3.8, 29.15], [-8.31, 2.78, 27.48], [-0.37, 3.89, 50.58], [-11.48, 2.87, 48.92], [-0.37, 3.89, 47.26], [-11.49, 2.81, 43.93], [-0.38, 3.83, 42.27], [-11.49, 2.81, 40.6], [-0.38, 3.84, 37.37], [-11.49, 2.81, 35.71], [-0.38, 3.84, 34.05], [-11.48, 2.78, 30.81], [-0.37, 3.81, 29.16], [-11.49, 2.79, 27.49]], "largest_force_eV_per_A": 0.028}, "notes_on_the_results": {"warnings": ["The joined cell has rearranged, moving an atom of Cu in CuI by 1.6 Å, and another search could end elsewhere.", "Alone, the slab of CuI has rearranged, moving an atom of Cu by 1.6 Å, much as in the joined cell. Its bare levels are that slab's, and the work is measured against it."]}, "run_times": ["structure search with the learned potential PET-MAD and D3 (150 atoms): 195 s on 16 vCPUs (AMD EPYC).", "r²SCAN+rVV10 potentials and edges of a bulk crystal in our DFT code, 2 runs (2 to 6 atoms): 6 to 13 s each on 16 vCPUs (AMD EPYC, Intel Xeon).", "HSE06 band edges of a bulk crystal in our DFT code, 2 runs (2 to 6 atoms): 7 to 15 s each on 16 vCPUs (AMD EPYC).", "r²SCAN+rVV10 relaxation of a slab in our DFT code, 3 runs (54 to 150 atoms): 64 to 931 s each on 16 vCPUs (Intel Xeon).", "r²SCAN+rVV10 single point of a slab in our DFT code, 3 runs (54 to 150 atoms): 76 to 837 s each on 16 vCPUs (Intel Xeon)."]}